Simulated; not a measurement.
{"series": "Wet etching of Si(SiH₃)(OH)₂–SiH₃ by HF", "what_changes": "the number of explicit waters", "about": "These values are gathered from the members' own records, and the series may have further members that aren't given here. A pair of members is compared in the methods that have both. The methods disagree on it if two put it in opposite orders, each by more than any stated margin, and it's otherwise too close to tell if one is within that margin. Signs are counted likewise. A percentage is null where the mean size is within the margin. Agreement between methods doesn't show that they're right.", "quantities": [{"quantity": "the free-energy barrier at 25 °C, in kJ/mol, as the largest rise from the separate reactants, their complex or an intermediate", "methods_and_checks": ["Each cluster is a free molecule, whose name gives the bond that breaks after a dash, or as atoms 1 and 2 of its SMILES, and one step's rate isn't a film's etch rate. The functionals' values are def2-TZVPD single points by PySCF 2.15.1, in SMD water unless another continuum is named, on B3LYP-D4's structures, which a learned potential proposed, and with B3LYP-D4's vibrations. Any CCSD(T) is Psi4 1.11's DLPNO, with MP2's correction to the basis limit and ωB97M-V's solvation. The separate reactants are the cluster alone, and the etchant with its waters, each at 1 mol/L but for water, which is pure. Every method's barrier is along the path whose top is the lowest found by ωB97M-V, though it may start from a minimum beside that path, and every method's highest free energy is on that same path, which needn't be the lowest by the other methods. These calculations missed their check against measurements. ωB97M-V's barriers are 13 kJ/mol (17%) off on average for molecules in water, and order 49 of 53 clearly different pairs rightly, but its differences are about as far off as the measured ones are large. Against films' etch rates it's 27 kJ/mol (30%) off for Si, Ge and their compounds, and 44 (54%) too low for metals' oxides. It orders only 24 of 35 clear pairs of films rightly, and wrongly makes nitride faster than silica in dilute HF, and Ge slower than Si in H₂O₂."], "members": [{"member": "no further water molecules", "note": "Direct.", "ωB97M-V": 152.6, "PBE0-D3(BJ)": 151.3, "r²SCAN-D4": 132.9, "LC-ωPBE-D3(BJ)": 157.1, "CCSD(T)": 168.3, "ωB97M-V in C-PCM": 154.5}, {"member": "1 further water molecule", "note": "Associative.", "ωB97M-V": 88.6, "PBE0-D3(BJ)": 93.6, "r²SCAN-D4": 85.2, "LC-ωPBE-D3(BJ)": 108.0, "CCSD(T)": 101.5, "ωB97M-V in C-PCM": 102.6}, {"member": "2 further water molecules", "note": "Associative.", "ωB97M-V": 78.7, "PBE0-D3(BJ)": 82.4, "r²SCAN-D4": 73.2, "LC-ωPBE-D3(BJ)": 99.7, "CCSD(T)": 92.5, "ωB97M-V in C-PCM": 92.1}, {"member": "3 further water molecules", "note": "Associative.", "ωB97M-V": 70.8, "PBE0-D3(BJ)": 73.2, "r²SCAN-D4": 69.5, "LC-ωPBE-D3(BJ)": 91.0, "CCSD(T)": 82.8, "ωB97M-V in C-PCM": 81.0}, {"member": "4 further water molecules", "note": "Associative.", "ωB97M-V": 68.2, "PBE0-D3(BJ)": 72.6, "r²SCAN-D4": 66.5, "LC-ωPBE-D3(BJ)": 90.0, "CCSD(T)": 80.8, "ωB97M-V in C-PCM": 78.9}, {"member": "6 further water molecules", "note": "Associative. Its record lists a doubt.", "ωB97M-V": 62.9, "PBE0-D3(BJ)": 69.2, "r²SCAN-D4": 62.9, "LC-ωPBE-D3(BJ)": 88.5, "ωB97M-V in C-PCM": 71.1}], "agreement": {"margin": 4.0, "all methods": {"on_each_member's_sign": {"agree": 6, "disagree": 0}, "on_each_pair's_order": {"agree": 11, "disagree": 0, "too_close_to_tell": 4}}, "PBE0-D3(BJ) against ωB97M-V": {"on_each_member's_sign": {"agree": 6, "disagree": 0}, "on_each_pair's_order": {"agree": 12, "disagree": 0, "too_close_to_tell": 3}, "mean_difference": 3.42, "mean_absolute_difference_as_percent_of_the_mean_size": 4.4, "mean_absolute_difference_in_changes_between_members_as_percent_of_their_mean_size": 9.0}, "r²SCAN-D4 against ωB97M-V": {"on_each_member's_sign": {"agree": 6, "disagree": 0}, "on_each_pair's_order": {"agree": 12, "disagree": 0, "too_close_to_tell": 3}, "mean_difference": -5.27, "mean_absolute_difference_as_percent_of_the_mean_size": 6.1, "mean_absolute_difference_in_changes_between_members_as_percent_of_their_mean_size": 21.8}, "LC-ωPBE-D3(BJ) against ωB97M-V": {"on_each_member's_sign": {"agree": 6, "disagree": 0}, "on_each_pair's_order": {"agree": 12, "disagree": 0, "too_close_to_tell": 3}, "mean_difference": 18.8, "mean_absolute_difference_as_percent_of_the_mean_size": 21.6, "mean_absolute_difference_in_changes_between_members_as_percent_of_their_mean_size": 21.9}, "ωB97M-V in C-PCM against ωB97M-V": {"on_each_member's_sign": {"agree": 6, "disagree": 0}, "on_each_pair's_order": {"agree": 14, "disagree": 0, "too_close_to_tell": 1}, "mean_difference": 9.73, "mean_absolute_difference_as_percent_of_the_mean_size": 11.2, "mean_absolute_difference_in_changes_between_members_as_percent_of_their_mean_size": 14.8}, "CCSD(T) against ωB97M-V": {"on_each_member's_sign": {"agree": 5, "disagree": 0}, "on_each_pair's_order": {"agree": 9, "disagree": 0, "too_close_to_tell": 1}, "mean_difference": 13.4, "mean_absolute_difference_as_percent_of_the_mean_size": 14.6, "mean_absolute_difference_in_changes_between_members_as_percent_of_their_mean_size": 4.6}}}, {"quantity": "the path's highest free energy above the separate reactants at 25 °C, in kJ/mol", "methods_and_checks": ["Each cluster is a free molecule, whose name gives the bond that breaks after a dash, or as atoms 1 and 2 of its SMILES, and one step's rate isn't a film's etch rate. The functionals' values are def2-TZVPD single points by PySCF 2.15.1, in SMD water unless another continuum is named, on B3LYP-D4's structures, which a learned potential proposed, and with B3LYP-D4's vibrations. Any CCSD(T) is Psi4 1.11's DLPNO, with MP2's correction to the basis limit and ωB97M-V's solvation. The separate reactants are the cluster alone, and the etchant with its waters, each at 1 mol/L but for water, which is pure. Every method's barrier is along the path whose top is the lowest found by ωB97M-V, though it may start from a minimum beside that path, and every method's highest free energy is on that same path, which needn't be the lowest by the other methods. These calculations missed their check against measurements. ωB97M-V's barriers are 13 kJ/mol (17%) off on average for molecules in water, and order 49 of 53 clearly different pairs rightly, but its differences are about as far off as the measured ones are large. Against films' etch rates it's 27 kJ/mol (30%) off for Si, Ge and their compounds, and 44 (54%) too low for metals' oxides. It orders only 24 of 35 clear pairs of films rightly, and wrongly makes nitride faster than silica in dilute HF, and Ge slower than Si in H₂O₂."], "members": [{"member": "no further water molecules", "ωB97M-V": 152.6, "PBE0-D3(BJ)": 151.3, "r²SCAN-D4": 132.9, "LC-ωPBE-D3(BJ)": 157.1, "CCSD(T)": 168.3, "ωB97M-V in C-PCM": 154.5}, {"member": "1 further water molecule", "ωB97M-V": 88.6, "PBE0-D3(BJ)": 93.6, "r²SCAN-D4": 85.2, "LC-ωPBE-D3(BJ)": 108.0, "CCSD(T)": 101.5, "ωB97M-V in C-PCM": 102.6}, {"member": "2 further water molecules", "ωB97M-V": 78.7, "PBE0-D3(BJ)": 82.4, "r²SCAN-D4": 73.2, "LC-ωPBE-D3(BJ)": 99.7, "CCSD(T)": 92.5, "ωB97M-V in C-PCM": 92.1}, {"member": "3 further water molecules", "ωB97M-V": 70.8, "PBE0-D3(BJ)": 73.2, "r²SCAN-D4": 69.5, "LC-ωPBE-D3(BJ)": 91.0, "CCSD(T)": 82.8, "ωB97M-V in C-PCM": 81.0}, {"member": "4 further water molecules", "ωB97M-V": 68.2, "PBE0-D3(BJ)": 72.6, "r²SCAN-D4": 66.5, "LC-ωPBE-D3(BJ)": 90.0, "CCSD(T)": 80.8, "ωB97M-V in C-PCM": 78.9}, {"member": "6 further water molecules", "ωB97M-V": 62.9, "PBE0-D3(BJ)": 69.2, "r²SCAN-D4": 62.9, "LC-ωPBE-D3(BJ)": 88.5, "ωB97M-V in C-PCM": 71.1}], "agreement": {"margin": 4.0, "all methods": {"on_each_member's_sign": {"agree": 6, "disagree": 0}, "on_each_pair's_order": {"agree": 11, "disagree": 0, "too_close_to_tell": 4}}, "PBE0-D3(BJ) against ωB97M-V": {"on_each_member's_sign": {"agree": 6, "disagree": 0}, "on_each_pair's_order": {"agree": 12, "disagree": 0, "too_close_to_tell": 3}, "mean_difference": 3.42, "mean_absolute_difference_as_percent_of_the_mean_size": 4.4, "mean_absolute_difference_in_changes_between_members_as_percent_of_their_mean_size": 9.0}, "r²SCAN-D4 against ωB97M-V": {"on_each_member's_sign": {"agree": 6, "disagree": 0}, "on_each_pair's_order": {"agree": 12, "disagree": 0, "too_close_to_tell": 3}, "mean_difference": -5.27, "mean_absolute_difference_as_percent_of_the_mean_size": 6.1, "mean_absolute_difference_in_changes_between_members_as_percent_of_their_mean_size": 21.8}, "LC-ωPBE-D3(BJ) against ωB97M-V": {"on_each_member's_sign": {"agree": 6, "disagree": 0}, "on_each_pair's_order": {"agree": 12, "disagree": 0, "too_close_to_tell": 3}, "mean_difference": 18.8, "mean_absolute_difference_as_percent_of_the_mean_size": 21.6, "mean_absolute_difference_in_changes_between_members_as_percent_of_their_mean_size": 21.9}, "ωB97M-V in C-PCM against ωB97M-V": {"on_each_member's_sign": {"agree": 6, "disagree": 0}, "on_each_pair's_order": {"agree": 14, "disagree": 0, "too_close_to_tell": 1}, "mean_difference": 9.73, "mean_absolute_difference_as_percent_of_the_mean_size": 11.2, "mean_absolute_difference_in_changes_between_members_as_percent_of_their_mean_size": 14.8}, "CCSD(T) against ωB97M-V": {"on_each_member's_sign": {"agree": 5, "disagree": 0}, "on_each_pair's_order": {"agree": 9, "disagree": 0, "too_close_to_tell": 1}, "mean_difference": 13.4, "mean_absolute_difference_as_percent_of_the_mean_size": 14.6, "mean_absolute_difference_in_changes_between_members_as_percent_of_their_mean_size": 4.6}}}]}